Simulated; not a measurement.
{"series": "On bare Cr₂O₃(01-12), MCl₃ converts the oxide: one Cr atom leaves with Cl ligands, and the rest of the reagent stays", "what_changes": "the central atom M", "about": "These values are gathered from the members' own records, and the series may have further members that aren't given here. A pair of members is compared in the methods that have both. The methods disagree on it if two put it in opposite orders, each by more than any stated margin, and it's otherwise too close to tell if one is within that margin. Signs are counted likewise. A percentage is null where the mean size is within the margin. Agreement between methods doesn't show that they're right.", "quantities": [{"quantity": "the energy of the conversion, in eV", "methods_and_checks": ["A model of a step in thermal atomic layer etching. Materials and reagents are varied systematically, so this pair needn't be a known or workable etch. Each value is the energy of its equation's right side less the left, so a large positive one is a very unfavourable step. What isn't in square brackets is a gas. Each gas is the one written molecule, though some would condense or form dimers, as those of Al and Ga do strongly. A conversion counts from the free reagent and the bare surface, so it includes the binding of all that stays. The merely adsorbed reagent may lie far lower, so a negative value doesn't show that the oxide is etched. Plane-wave PAW DFT, with no zero-point terms. Learned potentials proposed the structures, r²SCAN+rVV10 converged them, and any other method is a single point on those. RPBE has no dispersion term, so can put a state that dispersion binds, as it does a large adsorbed molecule, far too high. This sort of step hasn't been checked against measurements on surfaces. With two or more ligands on the atom, one search alone can miss a far lower form. "], "members": [{"member": "Al", "note": "[surface] + AlCl₃ → [converted surface] + CrCl₃.", "r²SCAN+rVV10": 0.38, "HSE06-D3(BJ)": 0.14, "rev-vdW-DF2": 0.21, "RPBE": 0.07, "ωB97M-V": 0.29}, {"member": "B", "note": "[surface] + BCl₃ → [converted surface] + CrCl₃.", "r²SCAN+rVV10": 1.35, "HSE06-D3(BJ)": 1.24, "rev-vdW-DF2": 1.02, "RPBE": 0.68, "ωB97M-V": 1.29}], "agreement": {"margin": 0.03, "all methods but RPBE": {"on_each_member's_sign": {"agree": 2, "disagree": 0}, "on_each_pair's_order": {"agree": 1, "disagree": 0}}, "all methods": {"on_each_member's_sign": {"agree": 2, "disagree": 0}, "on_each_pair's_order": {"agree": 1, "disagree": 0}}, "HSE06-D3(BJ) against r²SCAN+rVV10": {"on_each_member's_sign": {"agree": 2, "disagree": 0}, "on_each_pair's_order": {"agree": 1, "disagree": 0}, "mean_difference": -0.175, "mean_absolute_difference_as_percent_of_the_mean_size": 20.2, "mean_absolute_difference_in_changes_between_members_as_percent_of_their_mean_size": 13.4}, "rev-vdW-DF2 against r²SCAN+rVV10": {"on_each_member's_sign": {"agree": 2, "disagree": 0}, "on_each_pair's_order": {"agree": 1, "disagree": 0}, "mean_difference": -0.25, "mean_absolute_difference_as_percent_of_the_mean_size": 28.9, "mean_absolute_difference_in_changes_between_members_as_percent_of_their_mean_size": 16.5}, "ωB97M-V against r²SCAN+rVV10": {"on_each_member's_sign": {"agree": 2, "disagree": 0}, "on_each_pair's_order": {"agree": 1, "disagree": 0}, "mean_difference": -0.075, "mean_absolute_difference_as_percent_of_the_mean_size": 8.7, "mean_absolute_difference_in_changes_between_members_as_percent_of_their_mean_size": 3.1}, "RPBE against r²SCAN+rVV10": {"on_each_member's_sign": {"agree": 2, "disagree": 0}, "on_each_pair's_order": {"agree": 1, "disagree": 0}, "mean_difference": -0.49, "mean_absolute_difference_as_percent_of_the_mean_size": 56.6, "mean_absolute_difference_in_changes_between_members_as_percent_of_their_mean_size": 37.1}}}]}